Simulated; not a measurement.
{"formula": "Sr4V2O9", "space_group": "P-3c1", "property": "Raman spectrum", "method": {"name": "harmonic modes at Γ, from force constants, Born charges and Raman tensors by perturbation theory in r²SCAN, with Placzek's formula for a powder's areas at 532 nm and 300 K, off resonance", "program": "The DFT code, with our own scripts for the modes, their symmetries and their areas", "known_error": "In our tests on 40 insulators, half of 110 measured Raman lines were met within 1.4%, and nine in ten within 7%; none of those crystals had an imaginary mode at Γ."}, "notes": ["Strongest means of largest area. Widths aren't calculated, and a narrow line may stand taller.", "A mode whose frequency is imaginary or zero has no Raman strength.", "Only a few kinds of bond are examined in naming a mode's motion, so it may also stretch others.", "A negative frequency is an imaginary one.", "The remaining notes are on the crystal's structure and ground state.", "In our tests on thirteen oxides of pentavalent V, the gap in r²SCAN was from 13% narrower than the measured one to 30% wider, and more often wider."], "caution": "Some of these results are doubtful; see the notes after them.", "structure": {"cell": {"a": 5.773, "c": 14.731}, "sites": [["Sr", "4d", "1/3", "2/3", 0.035], ["Sr", "4d", "1/3", "2/3", 0.2995], ["V", "4c", 0, 0, 0.1499], ["O", "6f", 0.243, 0, 0.25], ["O", "12g", 0.0472, 0.2957, 0.9062]], "relaxed_in": "r²SCAN", "starting_structure": "a guess, made by putting other elements into a known structure and scaling its cell"}, "values": {"lines_allowed_by_symmetry": 22, "strongest_line_cm-1": null, "strongest_line_percent_of_area": null, "strongest_line_efficiency_1e-9_per_cm_per_sr": null, "total_efficiency_1e-9_per_cm_per_sr": null, "lines": [{"frequency_cm-1": -36, "symmetry": "Eg", "area_percent_of_strongest": null, "kinetic_energy_and_motion": "V 49%, O 38%"}, {"frequency_cm-1": 54, "symmetry": "Eg", "area_percent_of_strongest": null, "kinetic_energy_and_motion": "Sr 55%, O 27%, V 17%"}, {"frequency_cm-1": 86, "symmetry": "A1g", "area_percent_of_strongest": null, "kinetic_energy_and_motion": "Sr 96%"}, {"frequency_cm-1": 125, "symmetry": "Eg", "area_percent_of_strongest": null, "kinetic_energy_and_motion": "Sr 64%, O 35%"}, {"frequency_cm-1": 152, "symmetry": "A1g", "area_percent_of_strongest": null, "kinetic_energy_and_motion": "Sr 97%"}, {"frequency_cm-1": 157, "symmetry": "Eg", "area_percent_of_strongest": null, "kinetic_energy_and_motion": "Sr 89%"}, {"frequency_cm-1": 173, "symmetry": "Eg", "area_percent_of_strongest": null, "kinetic_energy_and_motion": "Sr 63%, O 33%"}, {"frequency_cm-1": 203, "symmetry": "A1g", "area_percent_of_strongest": null, "kinetic_energy_and_motion": "O 86%; bends V₂O₉ groups"}, {"frequency_cm-1": 205, "symmetry": "Eg", "area_percent_of_strongest": null, "kinetic_energy_and_motion": "Sr 70%, O 18%"}, {"frequency_cm-1": 224, "symmetry": "Eg", "area_percent_of_strongest": null, "kinetic_energy_and_motion": "O 61%, Sr 26%"}, {"frequency_cm-1": 291, "symmetry": "Eg", "area_percent_of_strongest": null, "kinetic_energy_and_motion": "O 81%; bends V₂O₉ groups"}, {"frequency_cm-1": 317, "symmetry": "A1g", "area_percent_of_strongest": null, "kinetic_energy_and_motion": "V 55%, O 44%; bends V₂O₉ groups"}, {"frequency_cm-1": 326, "symmetry": "Eg", "area_percent_of_strongest": null, "kinetic_energy_and_motion": "O 93%; bends V₂O₉ groups"}, {"frequency_cm-1": 372, "symmetry": "Eg", "area_percent_of_strongest": null, "kinetic_energy_and_motion": "O 93%; bends V₂O₉ groups"}, {"frequency_cm-1": 420, "symmetry": "Eg", "area_percent_of_strongest": null, "kinetic_energy_and_motion": "O 85%; bends V₂O₉ groups"}, {"frequency_cm-1": 443, "symmetry": "Eg", "area_percent_of_strongest": null, "kinetic_energy_and_motion": "O 95%; bends V₂O₉ groups"}, {"frequency_cm-1": 460, "symmetry": "A1g", "area_percent_of_strongest": null, "kinetic_energy_and_motion": "O 78%, V 20%; bends V₂O₉ groups"}, {"frequency_cm-1": 531, "symmetry": "Eg", "area_percent_of_strongest": null, "kinetic_energy_and_motion": "O 91%; stretches V–O antisymmetrically"}, {"frequency_cm-1": 546, "symmetry": "Eg", "area_percent_of_strongest": null, "kinetic_energy_and_motion": "O 80%, V 19%; stretches V–O antisymmetrically"}, {"frequency_cm-1": 562, "symmetry": "Eg", "area_percent_of_strongest": null, "kinetic_energy_and_motion": "O 63%, V 37%; stretches V–O antisymmetrically"}, {"frequency_cm-1": 623, "symmetry": "A1g", "area_percent_of_strongest": null, "kinetic_energy_and_motion": "O 92%; stretches V–O symmetrically"}, {"frequency_cm-1": 743, "symmetry": "A1g", "area_percent_of_strongest": null, "kinetic_energy_and_motion": "O 92%; stretches V–O symmetrically"}], "optical_modes_by_where_symmetry_allows_them": {"Raman": "7A1g + 15Eg", "infrared": "7A2u + 14Eu", "neither Raman nor infrared": "7A1u + 8A2g"}, "mean_electronic_permittivity": 4.28}, "ground_state": {"method": "r²SCAN", "program": "dft", "energy_above_hull_meV_per_atom": 233, "magnetic_order": "none"}, "notes_on_the_results": {"notes": ["By the unsettled areas, the line of largest area above 50 cm⁻¹, at 743 cm⁻¹ and of symmetry A1g, has an efficiency of 279 × 10⁻⁹ per cm and steradian, and 19% of the area of all the lines above 50 cm⁻¹. Together, they have 1487 × 10⁻⁹ per cm and steradian.", "No strongest line or area counts as a value, since the structure is unstable as calculated.", "In the vibration at 743 cm⁻¹, with the largest move of an atom taken as 0.1 Å, the first-order changes of length include +0.02 to +0.11 Å for V–O (1.79 to 2.04 Å long, and changing most at 1.79) and −0.08 to −0.02 Å for Sr–O (2.35 to 2.72 Å long, and changing most at 2.72).", "For the three strongest lines by the unsettled areas, the sites with at least 15% of the kinetic energy are: O2 (77%) and O1 (15%) in the A1g line at 743 cm⁻¹; Sr1 (56%) and O2 (26%) in the Eg line at 125 cm⁻¹; O2 (54%) and O1 (38%) in the Eg line at 531 cm⁻¹. An element's sites are numbered in the structure's order.", "With a least direct gap of only 2.27 eV in r²SCAN, the Raman strengths are rough, and in our test a gap of 1.2 eV gave ZnO the wrong strongest line. They grow fast as a gap narrows, so any error in the gap shows in them, and a laser of 2.33 eV that is near the real gap, or above it, gives other strengths, by resonance.", "An imaginary frequency means that in r²SCAN the crystal would distort along that vibration. Moving the atoms along the vibration at 61i cm⁻¹ would lower the space group to Cc or C2, or further, depending on how its components are combined.", "An imaginary mode, Eu at 61i cm⁻¹, isn't Raman-active, and so isn't among the lines.", "Its harmonic spectrum, by frozen waves, has a mode of 86i cm⁻¹ at M, so the crystal may distort at 0 K, and all of this is for the undistorted structure."]}, "run_times": {"this_property": ["r²SCAN DFPT Γ-point phonons, permittivity and Born charges with their ground state (30 atoms, 50 k-points, further k-points of its own for the field's response): 2.3 min on 16 vCPUs (AMD EPYC).", "r²SCAN DFPT Raman tensors and χ⁽²⁾ with their ground state (30 atoms, 32 k-points, further k-points of its own for the field's response): 2.5 min on 16 vCPUs (AMD EPYC).", "Together these used 76 vCPU-minutes."]}}